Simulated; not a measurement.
{"formula": "Li8NpS6", "space_group": "R-3", "property": "effective masses", "method": {"name": "r²SCAN without spin–orbit coupling or phonons, as the bare bands' conductivity masses, averaged over each edge's carriers at 300 K", "program": "The DFT code and BoltzTraP2 26.3.1"}, "notes": ["A carrier's mass is the harmonic mean over directions.", "The distance to the next band is the least at one k-point, among the states within 0.1 eV of the edge.", "A density-of-states mass is that of one band with both spins which would hold as many carriers.", "The moments are held in their order, which a real crystal may have lost at 300 K. Another order, even of nearly the same energy, can halve or double a heavy mass.", "In reality an actinide's 5f bands are much changed by spin–orbit coupling and by correlation, which are left out, so the figures for any edge that is made of them are only a rough guide.", "Coordinates of k are in the reciprocal axes of the conventional cell.", "The remaining notes are on the crystal's structure and ground state.", "A partly filled 5f shell has several states in r²SCAN, and a calculation can end in one that is up to 0.1 eV per atom above the lowest, with another gap and another ranking of the magnetic orders.", "The ground state's moments on neptunium are the spins alone, without the orbital moments that spin–orbit coupling brings. The real moments on neptunium, and their order, may be quite different, or they may vanish.", "r²SCAN puts the filled 5f levels of neptunium too high and the empty ones too low, so the real gap may be much wider than r²SCAN's.", "r²SCAN can choose the wrong magnetic order, or give one to a crystal that really has none."], "caution": "Some of these results are doubtful; see the notes after them.", "values": {"electron_mass_mₑ": 5.4, "electron_masses_by_direction_mₑ": {"in the ab plane": 8.7, "along c": 3.1}, "electron_density_of_states_mass_mₑ": 3.5, "effective_density_of_conduction_states_at_300_K_per_cm3": 1.6e+20, "conduction_bottom_at": "zone-boundary point k = (0, 0, 1.5)", "distance_to_the_next_conduction_band_of_its_spin_eV": 0.05, "distance_to_the_conduction_bottom_of_the_other_spin_eV": 0.66, "hole_mass_mₑ": 8.0, "hole_masses_by_direction_mₑ": {"in the ab plane": 9.7, "along c": 5.9}, "hole_density_of_states_mass_mₑ": 9.1, "effective_density_of_valence_states_at_300_K_per_cm3": 6.9e+20, "valence_top_at": "zone-boundary point k = (0, 0.5, 1)", "distance_to_the_next_valence_band_of_its_spin_eV": 0.0, "distance_to_the_valence_top_of_the_other_spin_eV": 0.68}, "structure": {"cell": {"a": 6.837, "c": 19.242}, "sites": [["Li", "6c", 0, 0, 0.3384], ["Li", "18f", 0.0095, 0.3536, 0.877], ["Np", "3a", 0, 0, 0], ["S", "18f", 0.008, 0.3477, 0.748]], "relaxed_in": "r²SCAN", "starting_structure": "a guess, made by putting other elements into a known structure and scaling its cell"}, "ground_state": {"method": "r²SCAN", "program": "dft", "energy_above_hull_meV_per_atom": 0, "magnetic_order": "ferromagnetic", "kind_of_order_is_decided_in_this_method": false}, "notes_on_the_results": {"notes": ["The gap of these bands, 1.52 eV, is well under HSE06's, 2.96, so their edges may be other states than the real ones, or have other shapes.", "The remaining notes are on the crystal's structure and ground state.", "The magnetic order is undecided, since the lowest states are too close to rank with confidence.", "The gap depends on the order: in r²SCAN and on the same k-points, another state, with opposed spins and no net moment, has a gap that is 0.10 eV wider."], "on_the_method": {"known_error": "We have no test on magnets or on bands as narrow as its electrons' and holes', whose masses depend strongly on the functional, and whose real carriers often hop as small polarons."}}, "run_times": {"this_property": ["r²SCAN single point with band energies, 5 runs (15 atoms, 200 k-points, spin-polarised): from 42 s (bands at 40 k-points) to 2.7 min (bands at 320 k-points) on 16 vCPUs, summing to 7.2 min.", "BoltzTraP2, band interpolation and Boltzmann transport (15 atoms, 7 bands, 360 irreducible k-points): 5 s on 4 vCPUs (AMD EPYC).", "Together these used 1.9 vCPU-hours."]}}